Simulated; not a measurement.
{"formula": "NaLaHgF6", "space_group": "P3", "property": "orbital make-up of the electronic states", "method": {"name": "r²SCAN, with Löwdin's projections of the states", "program": "our DFT code", "known_error": "In our tests on 61 crystals, our DFT code and VASP agreed within 0.05 eV on a centre and 1 point on a share nine times in ten, but another choice of orbitals often changes a share by 10 to 60% of itself, and typically moves a centre by 0.1 eV, or by 0.3 for an early metal's d and 0.7 for a metal's p."}, "notes": ["Our DFT code projects the states on free atoms' orbitals, made orthogonal by Löwdin's method, and our own script averages over energy, so counts and shares are approximate.", "A shell's centre is the mean energy of the middle 80% of its filled states, over all its element's atoms, and its marks are the means around their 10% and 90% points. Its count includes its share of the bonds, so a formally empty shell has one too.", "What a shell has below the lowest energy that is counted, as in the 2s bands of N, O and F, is left out, so its count can be short.", "Energies are from the valence-band top, and states are counted down to −12 eV, or −17 for Hg 5d. A shell may have gaps between its marks, so its centre is a mean and needn't be a level. Weight in a distant band can pull a mark far out, and the centre too.", "The shares of the highest filled and the lowest empty state are means over any states that are degenerate with them. Those within 0.3 eV can differ, since a flatter band nearby can outweigh that state.", "The d shell of La is wide enough to take in part of the neighbours' states, so its weight in the filled states can be too high.", "The f shell of La is empty in the free atom, so its count is mixed in from other states, and its weight in the filled states depends much on the projection.", "These states are calculated without spin–orbit coupling, which would split Hg 5d.", "The remaining notes are on the crystal's structure and ground state.", "The gap of a halide in r²SCAN is typically 25 to 35% too narrow, by our tests.", "With spin–orbit coupling a gap in r²SCAN is usually too narrow, so it needn't be nearer the real one than the gap without."], "caution": "Some of these results are doubtful; see the notes after them.", "values": {"filled_shells": {"La 5d": {"electrons_per_atom": 0.9, "centre_eV": -2.19, "lower_mark_eV": -3.7, "upper_mark_eV": -0.8}, "La 4f": {"electrons_per_atom": 0.2, "centre_eV": -1.52, "lower_mark_eV": -3.0, "upper_mark_eV": -0.5}, "Hg 5d": {"electrons_per_atom": 10.0, "centre_eV": -2.93, "lower_mark_eV": -3.9, "upper_mark_eV": -0.4}, "F 2p": {"electrons_per_atom": 5.6, "centre_eV": -1.38, "lower_mark_eV": -3.2, "upper_mark_eV": -0.3}}, "shares_within_0.3_eV_of_the_valence_band_top_percent": {"F 2p": 81, "Hg 5d": 18, "the rest": 1}, "shares_within_0.3_eV_of_the_conduction_band_bottom_percent": {"F 2p": 17, "La 4f": 1, "the rest": 83}, "shares_of_the_highest_filled_state_percent": {"F 2p": 81, "Hg 5d": 19, "the rest": 1}, "shares_of_the_lowest_empty_state_percent": {"F 2p": 14, "La 4f": 1, "the rest": 85}}, "structure": {"cell": {"a": 6.066, "c": 3.804}, "sites": [["Na", "1a", 0, 0, 0], ["La", "1b", "1/3", "2/3", 0.3098], ["Hg", "1c", "2/3", "1/3", 0.7931], ["F", "3d", 0.0831, 0.3924, 0.8071], ["F", "3d", 0.3747, 0.2923, 0.2965]], "relaxed_in": "r²SCAN", "starting_structure": "a guess, made by putting other elements into another crystal's structure, and relaxing or resizing it with learned potentials"}, "ground_state": {"method": "r²SCAN", "program": "our DFT code", "energy_above_hull_meV_per_atom": 0, "magnetic_order": "none"}, "notes_on_the_results": {"notes": ["The rest of the states lies in shells that aren't named, such as most elements' outer s, or in no orbital, as between the atoms. At the conduction-band bottom it is so large that the named shells are a poor description. Most metals' empty p shells aren't projected on, so their neighbours' counts and shares take in part of that weight."]}, "run_times": {"this_property": ["Our DFT code, r²SCAN single point with density of states (9 atoms, 175 k-points, 1,815-point k-mesh for the density of states): 27 s on 16 vCPUs (Intel Xeon)."]}}